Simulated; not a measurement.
{"material": "Fd-3m LaRu₂(111) on P-3m1 TiS₂(0001)", "family": "metals on semiconductors and insulators", "design": {"substrate": "TiS2", "film": "LaRu2", "fit": 1}, "method": "One abrupt interface between two stoichiometric slabs in vacuum, at 0 K, with the film strained to the substrate. Indices are on the axes of each space group's standard setting. Each crystal was relaxed beforehand in r²SCAN+rVV10 in VASP. The learned potential PET-MAD ranked its faces and endings, and with D3 chose the arrangement, and but for magnetic metals and some other magnets set the film's thinning and inner displacements and each slab's far face, which DFT holds as they are. r²SCAN+rVV10 in our DFT code (PAW, 480 eV, dipole correction) relaxed up to 6 Å on each side of the interface, and the same atoms of each slab alone, for up to three pairs of endings. The values are those of the pair with the highest work of separation less the cost of its two cuts, which is the potential's less what the bare slabs gain in DFT. Band edges are those of the unstrained bulk crystals in HSE06, plus any spin–orbit shift from r²SCAN in VASP, lined up by the atoms' potentials in each slab's middle, and followed to the interface along any field there.", "check_against_measurements": {"summary": "The barriers were compared with published measurements on 249 pairs, whatever face was measured and with a pair's two barriers related by its measured gap, and were 0.45 eV off for electrons and 0.53 for holes (root mean square), with the largest misses on wide gaps. Their differences between two substrates under one metal beat predicting none, though for electrons only narrowly without the gaps of over 5 eV, but those between two metals on one substrate didn't: they were 0.44 eV off against 0.38, though 70% of those measured at 0.2 eV or more had the right sign. The works were compared with those of 62 pairs, mostly from liquid drops on ceramics or glass and then raised by 28% (the median by which the solid metals' calculated surface energies exceed their liquids' measured surface tensions), and were 0.76 J/m² too high on average, most of all on nitrides, SiC and diamond, and their differences were worse than predicting none (1.04 against 0.54 J/m²). The dipole is unchecked. Where two metals' barriers were calculated to differ by 0.65 eV or more, the measured difference was typically a third of that, so a ranking of metals is the calculation's, and may not hold in real contacts. The 25 electron barriers that were calculated at 0.6 eV or less, with 1.5 eV or more for holes, were 0.5 eV too low on average. About a fifth of the library was added after this comparison: most of its magnets, ordered alloys and semimetals, every crystal of over 24 atoms, and those with Pr, Nd or a noble gas. Eleven electron barriers with those metals, seven of them Cr's, were then 0.77 eV off, or 0.43 without Cr on BN, which was 2.2 eV too low. Three more were stopped unfinished.", "properties": {"electron barrier": {"bar": "missed, with an error in a change of substrate of 0.63 eV, against a bar of 0.40 and 1.31 for predicting no change", "least_change_taken_as_resolved": "0.65 eV"}, "hole barrier": {"bar": "missed, with an error in a change of substrate of 0.80 eV, against a bar of 0.40 and 1.71 for predicting no change", "least_change_taken_as_resolved": "0.8 eV"}}, "failed": {"a barrier's change between two metals on one substrate": "an error of 0.44 eV, against a bar of 0.40 and 0.38 for predicting no change", "work of separation": "an error in a change of 1.04 J/m², against a bar of 0.45 and 0.54 for predicting no change"}}, "known_limit": "Against measurements of liquid metals on crystals with a gap, this method's works of separation did worse than predicting no change. They are those of ideal, clean faces, and can be many times the measured ones, above all on diamond, SiC and nitrides.", "warnings": ["Nothing tests how far the two crystals would react in time, or whether this interface could be grown. Other faces, endings or oxygen contents can give very different values."], "caution": "Some of these results are doubtful; see the notes after them.", "substrate": {"formula": "TiS2", "space_group": "P-3m1", "lattice_lengths_A": [3.412, 3.412, 5.724], "face": "(0001)", "cells_in_the_ending": 1, "outer_planes_before_relaxing": "S, Ti at 1.4 Å, S at 2.8 Å", "on_the_relaxed_bare_face": "each element's outermost atom lies at a depth of 0.0 Å for S and 1.4 Å for Ti", "hse06_gap_eV": 0.61, "r2scan_rvv10_gap_without_spin_orbit_coupling_eV": 0.12, "spin_orbit_coupling_included": false, "bare_ionisation_energy_eV": 6.28, "bare_electron_affinity_eV": 5.67}, "film": {"formula": "LaRu2", "space_group": "Fd-3m", "lattice_lengths_A": [7.657, 7.657, 7.657], "face": "(111)", "cells_in_the_ending": 1, "outer_planes_before_relaxing": "Ru, La at 0.6 Å, Ru₃ at 2.2 Å", "on_the_relaxed_bare_face": "each element's outermost atom lies at a depth of 0.0 Å for Ru and 0.0 Å for La", "note": "The lattice lengths are the unstrained crystal's, and the bare levels the strained film's.", "bare_work_function_eV": 2.78}, "fit": "3 cells of LaRu₂(111) on 7 of TiS₂(0001), with [11-2] along [5-4-10], in 70.6 Å² and 138 atoms; the film is strained by −3.7% and −3.7% in the plane and +6.3% along its normal", "values": {"electron_barrier_eV": 0.25, "hole_barrier_eV": 0.37, "work_of_separation_J_per_m2": 2.09, "shortest_distance_across_A": 2.36, "interface_dipole_eV": -3.13}, "standard_errors": {"electron_barrier_eV": 0.2, "hole_barrier_eV": 0.2, "interface_dipole_eV": 0.2}, "definitions": {"electron_barrier_eV": "The substrate's conduction edge less the Fermi level.", "hole_barrier_eV": "The Fermi level less the substrate's valence edge.", "work_of_separation_J_per_m2": "The energy to part the interface into two relaxed slabs, with the film still strained.", "shortest_distance_across_A": "The shortest distance between an atom of the substrate and one of the film.", "interface_dipole_eV": "How far joining raises the film's levels against the substrate's, from where a common vacuum level puts them.", "standard_errors": "Rough allowances for tied endings, a field in a slab, charge in r²SCAN's bands or a semimetal's gap on the k-mesh. They aren't statistical, and leave out the method's own error."}, "search": ["the learned potential PET-MAD, with D3's dispersion, relaxed 32 placings of 2 pairs of endings, and has a work of separation of 2.40 J/m² for this one", "TiS₂ ends, before relaxing and in one cell of its face, in S, Ti at 1.4 Å, S at 2.8 Å", "LaRu₂ ends, before relaxing and in one cell of its face, in Ru, La at 0.6 Å, Ru₃ at 2.2 Å"], "other_endings": ["in the same DFT with LaRu₂ ending in La, Ru₃ at 1.7 Å, which ranks 0.58 J/m² behind: electron barrier 0.24 eV, hole barrier 0.37 eV, dipole −3.91 eV and work of separation 1.65 J/m², with a bare work function of 2.00 eV for LaRu₂ and La–S nearest across (its joined cell's furthest atom, of La, moved 0.81 Å; less sure, for charge in r²SCAN's own bands)"], "bonding": "shortest distance across 2.36 Å (Ru–S, the film's atom first); contacts within 1.17 times their covalent radii and 0.7 Å of both atoms' shortest: Ru–S 8.5 per nm² at 2.36–2.77 Å, La–S 8.5 per nm² at 2.75–3.16 Å, Ru–Ti 1.4 per nm² at 3.18 Å", "structure": {"cell_A": [[-1.706, 8.865, 0.0], [-6.824, -5.91, 0.0], [0.0, 0.0, 50.4]], "symbols": "S Ti S S Ti S S Ti S S Ti S S Ti S S Ti S S Ti S S Ti S S Ti S S Ti S S Ti S S Ti S S Ti S S Ti S S Ti S S Ti S S Ti S S Ti S S Ti S S Ti S S Ti S S Ti S S Ti S S Ti S S Ti S S Ti S S Ti S S Ti S La Ru Ru Ru La Ru La Ru Ru Ru La Ru La Ru Ru Ru La Ru La Ru Ru Ru La Ru La Ru Ru Ru La Ru La Ru Ru Ru La Ru La Ru Ru Ru La Ru La Ru Ru Ru La Ru La Ru Ru Ru La Ru", "substrate_atoms": 84, "positions_from_the_learned_potential_A": [[-3.41, -1.98, 7.68], [-5.12, -2.97, 9.09], [-5.12, -0.99, 10.5], [-3.41, -1.97, 13.41], [-5.12, -2.96, 14.81], [-5.12, -0.98, 16.22], [-3.41, -1.97, 19.13], [-5.12, -2.96, 20.54], [-5.12, -0.98, 21.94], [-3.45, -1.92, 24.89], [-5.11, -2.97, 26.28], [-5.13, -0.98, 27.8], [-5.12, 0.98, 7.68], [-6.83, -0.01, 9.09], [-6.83, 1.97, 10.5], [-5.12, 0.98, 13.41], [-6.82, -0.0, 14.81], [-6.82, 1.97, 16.22], [-5.12, 0.98, 19.13], [-6.82, -0.0, 20.54], [-6.82, 1.97, 21.94], [-5.13, 0.98, 24.89], [-6.84, 0.04, 26.27], [-6.86, 2.02, 27.85], [-1.71, 0.98, 7.68], [-3.42, -0.01, 9.09], [-3.41, 1.97, 10.5], [-1.71, 0.98, 13.41], [-3.41, -0.0, 14.81], [-3.41, 1.97, 16.22], [-1.71, 0.98, 19.13], [-3.41, -0.0, 20.54], [-3.41, 1.97, 21.94], [-1.71, 0.91, 24.85], [-3.42, 0.02, 26.27], [-3.43, 2.15, 27.62], [-3.41, 3.93, 7.68], [-5.12, 2.94, 9.09], [-5.12, 4.92, 10.5], [-3.41, 3.94, 13.41], [-5.12, 2.96, 14.81], [-5.12, 4.93, 16.22], [-3.41, 3.94, 19.13], [-5.12, 2.96, 20.54], [-5.12, 4.93, 21.94], [-3.44, 3.94, 24.79], [-5.19, 2.97, 26.19], [-4.94, 4.93, 27.65], [-6.83, 3.93, 7.68], [-1.71, 8.85, 9.09], [-6.83, -3.94, 10.5], [-6.82, 3.94, 13.41], [0.0, 0.0, 14.81], [-6.82, -3.94, 16.22], [-6.82, 3.94, 19.13], [0.0, 0.0, 20.54], [-6.82, -3.94, 21.94], [-6.87, 3.96, 24.88], [-6.82, -5.9, 26.32], [-6.9, -3.95, 27.78], [-6.83, -1.98, 7.68], [-1.71, 2.94, 9.09], [-1.71, 4.92, 10.5], [-6.82, -1.97, 13.41], [-1.71, 2.96, 14.81], [-1.71, 4.93, 16.22], [-6.82, -1.97, 19.13], [-1.71, 2.96, 20.54], [-1.71, 4.93, 21.94], [-6.75, -1.95, 24.86], [-1.66, 2.91, 26.06], [-1.76, 4.81, 27.52], [-1.71, 6.89, 7.68], [-3.42, 5.9, 9.09], [-1.71, -0.99, 10.5], [-1.71, 6.9, 13.41], [-3.41, 5.91, 14.81], [-1.71, -0.98, 16.22], [-1.71, 6.9, 19.13], [-3.41, 5.91, 20.54], [-1.71, -0.98, 21.94], [-1.66, 6.95, 24.84], [-3.37, 5.95, 26.1], [-1.68, -1.01, 27.81], [-0.79, 2.91, 42.72], [-5.92, -4.98, 41.12], [-5.06, -2.49, 41.13], [-1.64, 0.44, 41.13], [-0.8, 2.91, 39.34], [-4.78, -3.98, 38.83], [-0.23, -0.04, 38.18], [-3.64, -2.99, 36.44], [-6.21, 3.41, 36.45], [-6.21, -3.48, 36.43], [-0.23, -0.03, 34.65], [-0.8, 2.94, 34.19], [-4.79, -4.02, 33.46], [-1.32, -1.08, 31.72], [-0.57, 1.44, 31.63], [-7.29, 2.52, 31.68], [-4.84, -3.86, 29.87], [-0.12, 0.04, 29.43], [-2.5, -2.02, 42.72], [-2.5, 4.87, 41.12], [-1.65, 7.36, 41.13], [-5.05, 4.38, 41.13], [-2.51, -2.01, 39.34], [-1.37, 5.87, 38.83], [-3.64, 3.9, 38.18], [-7.05, 0.95, 36.44], [-1.09, 4.4, 36.45], [-2.8, 6.37, 36.43], [-3.65, 3.9, 34.58], [-2.51, -2.01, 34.18], [-1.39, 5.91, 33.48], [-4.84, 2.89, 31.55], [-3.89, 5.42, 31.65], [-2.19, 3.34, 31.58], [-1.29, 6.03, 29.9], [-3.65, 3.77, 29.61], [-5.91, 1.92, 42.72], [-4.21, -0.05, 41.12], [-3.36, 2.43, 41.13], [-6.76, -0.54, 41.13], [-5.92, 1.93, 39.34], [-3.08, 0.94, 38.83], [-5.35, -1.03, 38.18], [-1.93, 1.94, 36.44], [-2.8, -0.53, 36.45], [-4.5, 1.44, 36.43], [-5.34, -1.02, 34.73], [-5.92, 1.92, 34.18], [-3.02, 0.96, 33.46], [-6.64, -2.08, 31.92], [-5.6, 0.6, 31.92], [-3.84, -1.62, 31.92], [-3.02, 0.64, 29.88], [-5.41, -1.01, 30.1]], "relaxed_positions_A": [[-3.41, -1.98, 7.68], [-5.12, -2.97, 9.09], [-5.12, -0.99, 10.5], [-3.41, -1.97, 13.41], [-5.12, -2.96, 14.81], [-5.12, -0.98, 16.22], [-3.41, -1.97, 19.13], [-5.12, -2.96, 20.54], [-5.12, -0.98, 21.94], [-3.42, -1.93, 24.88], [-5.11, -3.0, 26.26], [-5.1, -0.99, 27.8], [-5.12, 0.98, 7.68], [-6.83, -0.01, 9.09], [-6.83, 1.97, 10.5], [-5.12, 0.98, 13.41], [-6.82, 0.0, 14.81], [-6.82, 1.97, 16.22], [-5.12, 0.98, 19.13], [-6.82, 0.0, 20.54], [-6.82, 1.97, 21.94], [-5.09, 0.97, 24.88], [-6.82, 0.08, 26.26], [-6.83, 2.0, 27.83], [-1.71, 0.98, 7.68], [-3.42, -0.01, 9.09], [-3.41, 1.97, 10.5], [-1.71, 0.98, 13.41], [-3.41, 0.0, 14.81], [-3.41, 1.97, 16.22], [-1.71, 0.98, 19.13], [-3.41, 0.0, 20.54], [-3.41, 1.97, 21.94], [-1.69, 0.91, 24.84], [-3.37, 0.01, 26.27], [-3.39, 2.14, 27.62], [-3.41, 3.93, 7.68], [-5.12, 2.94, 9.09], [-5.12, 4.92, 10.5], [-3.41, 3.94, 13.41], [-5.12, 2.96, 14.81], [-5.12, 4.93, 16.22], [-3.41, 3.94, 19.13], [-5.12, 2.96, 20.54], [-5.12, 4.93, 21.94], [-3.42, 3.94, 24.77], [-5.17, 2.95, 26.2], [-4.93, 4.92, 27.64], [-6.83, 3.93, 7.68], [-1.71, 8.85, 9.09], [-6.83, -3.94, 10.5], [-6.82, 3.94, 13.41], [0.0, 0.0, 14.81], [-6.82, -3.94, 16.22], [-6.82, 3.94, 19.13], [0.0, 0.0, 20.54], [-6.82, -3.94, 21.94], [-6.84, 3.95, 24.86], [-6.8, -5.91, 26.34], [-6.87, -3.94, 27.76], [-6.83, -1.98, 7.68], [-1.71, 2.94, 9.09], [-1.71, 4.92, 10.5], [-6.82, -1.97, 13.41], [-1.71, 2.96, 14.81], [-1.71, 4.93, 16.22], [-6.82, -1.97, 19.13], [-1.71, 2.96, 20.54], [-1.71, 4.93, 21.94], [-6.73, -1.95, 24.85], [-1.66, 2.93, 26.06], [-1.71, 4.82, 27.52], [-1.71, 6.89, 7.68], [-3.42, 5.9, 9.09], [-1.71, -0.99, 10.5], [-1.71, 6.9, 13.41], [-3.41, 5.91, 14.81], [-1.71, -0.98, 16.22], [-1.71, 6.9, 19.13], [-3.41, 5.91, 20.54], [-1.71, -0.98, 21.94], [-1.64, 6.94, 24.83], [-3.36, 5.93, 26.12], [-1.66, -1.01, 27.8], [-0.84, 2.93, 42.87], [-5.97, -4.96, 41.27], [-5.11, -2.48, 41.28], [-1.69, 0.46, 41.28], [-0.85, 2.93, 39.48], [-4.83, -3.96, 38.98], [-0.28, -0.03, 38.33], [-3.69, -2.97, 36.59], [-6.26, 3.43, 36.6], [-6.26, -3.46, 36.58], [-0.27, -0.02, 34.8], [-0.82, 3.0, 34.26], [-4.84, -4.01, 33.54], [-1.34, -1.09, 31.83], [-0.59, 1.45, 31.7], [-7.34, 2.52, 31.75], [-4.83, -3.88, 29.9], [-0.13, 0.05, 29.51], [-2.55, -2.0, 42.87], [-2.56, 4.89, 41.27], [-1.7, 7.37, 41.28], [-5.1, 4.4, 41.28], [-2.56, -1.99, 39.48], [-1.42, 5.89, 38.98], [-3.7, 3.91, 38.33], [-7.1, 0.97, 36.59], [-1.14, 4.42, 36.6], [-2.85, 6.39, 36.58], [-3.7, 3.92, 34.75], [-2.62, -2.0, 34.28], [-1.44, 5.92, 33.56], [-4.9, 2.86, 31.72], [-3.96, 5.39, 31.79], [-2.19, 3.34, 31.71], [-1.39, 6.03, 29.96], [-3.68, 3.72, 29.79], [-5.96, 1.94, 42.87], [-4.26, -0.03, 41.27], [-3.41, 2.45, 41.28], [-6.81, -0.52, 41.28], [-5.97, 1.95, 39.48], [-3.13, 0.96, 38.98], [-5.4, -1.01, 38.33], [-1.98, 1.96, 36.59], [-2.85, -0.51, 36.6], [-4.55, 1.46, 36.58], [-5.41, -1.01, 34.82], [-5.9, 1.9, 34.27], [-3.06, 0.96, 33.54], [-6.67, -2.06, 31.91], [-5.68, 0.59, 31.92], [-3.81, -1.62, 31.93], [-3.0, 0.64, 29.92], [-5.38, -1.02, 30.13]], "largest_force_eV_per_A": 0.064}, "notes_on_the_results": {"warnings": ["The Fermi level has reached r²SCAN's own conduction band, whose carriers hold it back, so the barriers are less sure. The edges are read just behind the relaxed atoms."]}, "run_times": ["structure search with the learned potential PET-MAD and D3 (138 atoms): 479 s on 16 vCPUs (AMD EPYC).", "r²SCAN+rVV10 potentials and edges of a bulk crystal in our DFT code (3 atoms): 9 s on 16 vCPUs (Intel Xeon).", "HSE06 band edges of a bulk crystal in our DFT code (3 atoms): 12 s on 16 vCPUs (Intel Xeon).", "r²SCAN+rVV10 relaxation of a slab in our DFT code, 3 runs (84 to 138 atoms): 25 to 897 s each on 16 vCPUs (AMD EPYC, Intel Xeon).", "r²SCAN+rVV10 single point of a slab in our DFT code, 3 runs (84 to 138 atoms): 56 to 398 s each on 16 vCPUs (AMD EPYC).", "r²SCAN+rVV10 relaxation of a slab in our DFT code, 2 runs (54 atoms): 323 to 1,004 s each on 16 vCPUs (AMD EPYC).", "r²SCAN+rVV10 single point of a slab in our DFT code, 2 runs (54 atoms): 258 s each on 16 vCPUs (AMD EPYC)."]}